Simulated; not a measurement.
{"material": "P6₃/mmc V₂AlC(0001) on P4₁2₁2 TeO₂(101)", "family": "metals on semiconductors and insulators", "design": {"substrate": "TeO2", "film": "V2AlC", "fit": 1}, "method": "One abrupt interface between two stoichiometric slabs in vacuum, at 0 K, with the film strained to the substrate. Indices are on the axes of each space group's standard setting. Each crystal was relaxed beforehand in r²SCAN+rVV10 in VASP. The learned potential PET-MAD ranked its faces and endings, and with D3 chose the arrangement, and but for magnetic metals and some other magnets set the film's thinning and inner displacements and each slab's far face, which DFT holds as they are. r²SCAN+rVV10 in our DFT code (PAW, 480 eV, dipole correction) relaxed up to 6 Å on each side of the interface, and the same atoms of each slab alone, for up to three pairs of endings. The values are those of the pair with the highest work of separation less the cost of its two cuts, which is the potential's less what the bare slabs gain in DFT. Band edges are those of the unstrained bulk crystals in HSE06, plus any spin–orbit shift from r²SCAN in VASP, lined up by the atoms' potentials in each slab's middle, and followed to the interface along any field there.", "check_against_measurements": {"summary": "The barriers were compared with published measurements on 249 pairs, whatever face was measured and with a pair's two barriers related by its measured gap, and were 0.45 eV off for electrons and 0.53 for holes (root mean square), with the largest misses on wide gaps. Their differences between two substrates under one metal beat predicting none, though for electrons only narrowly without the gaps of over 5 eV, but those between two metals on one substrate didn't: they were 0.44 eV off against 0.38, though 70% of those measured at 0.2 eV or more had the right sign. The works were compared with those of 62 pairs, mostly from liquid drops on ceramics or glass and then raised by 28% (the median by which the solid metals' calculated surface energies exceed their liquids' measured surface tensions), and were 0.76 J/m² too high on average, most of all on nitrides, SiC and diamond, and their differences were worse than predicting none (1.04 against 0.54 J/m²). The dipole is unchecked. Where two metals' barriers were calculated to differ by 0.65 eV or more, the measured difference was typically a third of that, so a ranking of metals is the calculation's, and may not hold in real contacts. The 25 electron barriers that were calculated at 0.6 eV or less, with 1.5 eV or more for holes, were 0.5 eV too low on average. About a fifth of the library was added after this comparison: most of its magnets, ordered alloys and semimetals, every crystal of over 24 atoms, and those with Pr, Nd or a noble gas. Eleven electron barriers with those metals, seven of them Cr's, were then 0.77 eV off, or 0.43 without Cr on BN, which was 2.2 eV too low. Three more were stopped unfinished.", "properties": {"electron barrier": {"bar": "missed, with an error in a change of substrate of 0.63 eV, against a bar of 0.40 and 1.31 for predicting no change", "least_change_taken_as_resolved": "0.65 eV"}, "hole barrier": {"bar": "missed, with an error in a change of substrate of 0.80 eV, against a bar of 0.40 and 1.71 for predicting no change", "least_change_taken_as_resolved": "0.8 eV"}}, "failed": {"a barrier's change between two metals on one substrate": "an error of 0.44 eV, against a bar of 0.40 and 0.38 for predicting no change", "work of separation": "an error in a change of 1.04 J/m², against a bar of 0.45 and 0.54 for predicting no change"}}, "known_limit": "Against measurements of liquid metals on crystals with a gap, this method's works of separation did worse than predicting no change. They are those of ideal, clean faces, and can be many times the measured ones, above all on diamond, SiC and nitrides.", "warnings": ["Nothing tests how far the two crystals would react in time, or whether this interface could be grown. Other faces, endings or oxygen contents can give very different values."], "caution": "Some of these results are doubtful; see the notes after them.", "substrate": {"formula": "TeO2", "space_group": "P4_12_12", "lattice_lengths_A": [4.776, 4.776, 7.6], "face": "(101)", "cells_in_the_ending": 1, "outer_planes_before_relaxing": "TeO₂, TeO at 0.9 Å, O at 1.2 Å, TeO at 1.7 Å", "on_the_relaxed_bare_face": "each element's outermost atom lies at a depth of 0.0 Å for O and 0.1 Å for Te", "hse06_gap_eV": 4.13, "r2scan_rvv10_gap_without_spin_orbit_coupling_eV": 3.46, "spin_orbit_coupling_included": true, "bare_ionisation_energy_eV": 7.07, "bare_electron_affinity_eV": 2.94}, "film": {"formula": "V2AlC", "space_group": "P6_3/mmc", "lattice_lengths_A": [2.88, 2.88, 13.097], "face": "(0001)", "cells_in_the_ending": 1, "outer_planes_before_relaxing": "V, C at 1.1 Å, V at 2.3 Å", "on_the_relaxed_bare_face": "each element's outermost atom lies at a depth of 0.0 Å for V, 1.1 Å for C and 4.4 Å for Al", "note": "The lattice lengths are the unstrained crystal's, and the bare levels the strained film's.", "bare_work_function_eV": 4.88}, "fit": "6 cells of V₂AlC(0001) on 1 of TeO₂(101), with [1-100] along [010], in 42.9 Å² and 108 atoms; the film is strained by +3.9% and −4.2% in the plane and +0.2% along its normal", "values": {"electron_barrier_eV": 1.31, "hole_barrier_eV": 2.82, "work_of_separation_J_per_m2": 4.16, "shortest_distance_across_A": 1.92, "interface_dipole_eV": 0.63}, "standard_errors": {}, "definitions": {"electron_barrier_eV": "The substrate's conduction edge less the Fermi level.", "hole_barrier_eV": "The Fermi level less the substrate's valence edge.", "work_of_separation_J_per_m2": "The energy to part the interface into two relaxed slabs, with the film still strained.", "shortest_distance_across_A": "The shortest distance between an atom of the substrate and one of the film.", "interface_dipole_eV": "How far joining raises the film's levels against the substrate's, from where a common vacuum level puts them."}, "search": ["the learned potential PET-MAD, with D3's dispersion, relaxed 32 placings of 2 pairs of endings, and has a work of separation of 4.81 J/m² for this one", "TeO₂ ends, before relaxing and in one cell of its face, in TeO₂, TeO at 0.9 Å, O at 1.2 Å, TeO at 1.7 Å", "V₂AlC ends, before relaxing and in one cell of its face, in V, C at 1.1 Å, V at 2.3 Å"], "other_endings": [], "bonding": "shortest distance across 1.92 Å (V–O, the film's atom first); contacts within 1.17 times their covalent radii and 0.7 Å of both atoms' shortest: V–O 21.0 per nm² at 1.92–2.21 Å, V–Te 4.7 per nm² at 2.65–2.68 Å", "structure": {"cell_A": [[4.776, 0.0, 0.0], [0.0, 8.976, 0.0], [0.0, 0.0, 46.08]], "symbols": "Te O O O Te O O Te O O O Te Te O O O Te O O Te O O O Te Te O O O Te O O Te O O O Te Te O O O Te O O Te O O O Te Te O O O Te O O Te O O O Te Al V C V Al V C V Al V C V Al V C V Al V C V Al V C V Al V C V Al V C V Al V C V Al V C V Al V C V Al V C V", "substrate_atoms": 60, "positions_from_the_learned_potential_A": [[4.73, 7.47, 6.98], [0.72, 5.41, 7.12], [3.87, 0.23, 6.87], [4.03, 2.97, 7.37], [2.68, 1.7, 7.7], [3.37, 6.71, 8.05], [1.03, 8.15, 8.46], [0.17, 4.39, 8.6], [1.56, 3.12, 8.85], [1.62, 5.57, 9.75], [3.11, 1.05, 9.44], [2.27, 7.32, 9.74], [4.69, 1.4, 10.89], [0.66, 7.74, 11.05], [4.13, 3.18, 11.1], [3.63, 5.8, 11.6], [2.5, 4.29, 11.91], [3.54, 0.51, 12.11], [1.16, 1.86, 12.53], [0.11, 7.05, 12.73], [1.23, 5.57, 13.02], [1.73, 8.14, 13.54], [3.04, 3.69, 13.61], [2.28, 0.96, 13.74], [4.67, 3.95, 14.94], [0.66, 1.22, 15.08], [4.12, 5.74, 15.14], [3.62, 8.32, 15.66], [2.5, 6.83, 15.95], [3.54, 3.05, 16.15], [1.16, 4.4, 16.57], [0.11, 0.62, 16.78], [1.23, 8.11, 17.06], [1.73, 1.71, 17.59], [3.04, 6.23, 17.65], [2.28, 3.5, 17.79], [4.67, 6.49, 18.98], [0.66, 3.76, 19.12], [4.12, 8.29, 19.18], [3.62, 1.88, 19.71], [2.5, 0.4, 19.99], [3.54, 5.59, 20.2], [1.16, 6.94, 20.62], [0.16, 3.17, 20.85], [1.22, 1.62, 21.16], [1.73, 4.24, 21.63], [3.21, 8.88, 21.77], [2.36, 6.01, 21.82], [4.42, 0.21, 23.29], [1.37, 6.14, 23.82], [3.02, 1.12, 24.24], [3.78, 4.75, 23.24], [2.51, 2.91, 24.95], [3.7, 7.52, 23.94], [0.76, 2.66, 24.5], [4.5, 5.82, 24.59], [4.75, 3.89, 27.09], [2.39, 5.35, 27.05], [2.41, 2.42, 26.93], [1.07, 8.45, 26.14], [2.41, 8.4, 39.21], [1.64, 0.92, 37.0], [0.85, 8.4, 35.88], [2.46, 8.4, 34.74], [1.7, 0.92, 32.59], [2.44, 8.39, 30.42], [0.85, 8.4, 29.33], [1.65, 0.98, 28.22], [2.41, 2.42, 39.21], [1.64, 3.91, 37.0], [0.85, 2.41, 35.88], [2.46, 2.41, 34.74], [1.7, 3.91, 32.59], [2.46, 2.41, 30.45], [0.84, 2.4, 29.35], [1.55, 3.95, 28.17], [0.02, 0.92, 39.21], [4.02, 2.41, 37.0], [3.24, 0.92, 35.88], [0.07, 0.92, 34.74], [4.08, 2.41, 32.59], [0.05, 0.93, 30.44], [3.24, 0.9, 29.29], [3.99, 2.51, 28.23], [2.41, 5.41, 39.21], [1.64, 6.9, 37.0], [0.85, 5.4, 35.88], [2.46, 5.4, 34.74], [1.7, 6.9, 32.59], [2.47, 5.41, 30.46], [0.83, 5.42, 29.37], [1.67, 6.77, 28.18], [0.02, 3.91, 39.21], [4.02, 5.4, 37.0], [3.24, 3.91, 35.88], [0.07, 3.91, 34.74], [4.08, 5.4, 32.59], [0.1, 3.91, 30.46], [3.22, 3.9, 29.39], [3.95, 5.29, 28.21], [0.02, 6.9, 39.21], [4.02, 8.4, 37.0], [3.24, 6.9, 35.88], [0.07, 6.9, 34.74], [4.08, 8.4, 32.59], [0.05, 6.89, 30.43], [3.24, 6.92, 29.29], [4.1, 8.4, 28.21]], "relaxed_positions_A": [[4.73, 7.47, 6.98], [0.72, 5.41, 7.12], [3.87, 0.23, 6.87], [4.03, 2.97, 7.37], [2.68, 1.7, 7.7], [3.37, 6.71, 8.05], [1.03, 8.15, 8.46], [0.17, 4.39, 8.6], [1.56, 3.12, 8.85], [1.62, 5.57, 9.75], [3.11, 1.05, 9.44], [2.27, 7.32, 9.74], [4.69, 1.4, 10.89], [0.66, 7.74, 11.05], [4.13, 3.18, 11.1], [3.63, 5.8, 11.6], [2.5, 4.29, 11.91], [3.54, 0.51, 12.11], [1.16, 1.86, 12.53], [0.11, 7.05, 12.73], [1.23, 5.57, 13.02], [1.73, 8.14, 13.54], [3.04, 3.69, 13.61], [2.28, 0.96, 13.74], [4.67, 3.95, 14.94], [0.66, 1.22, 15.08], [4.12, 5.74, 15.14], [3.62, 8.32, 15.66], [2.5, 6.83, 15.95], [3.54, 3.05, 16.15], [1.16, 4.4, 16.57], [0.11, 0.62, 16.78], [1.23, 8.11, 17.06], [1.73, 1.71, 17.59], [3.04, 6.23, 17.65], [2.28, 3.5, 17.79], [4.67, 6.49, 18.98], [0.66, 3.76, 19.12], [4.12, 8.29, 19.18], [3.62, 1.88, 19.71], [2.5, 0.4, 19.99], [3.54, 5.59, 20.2], [1.16, 6.94, 20.62], [0.16, 3.15, 20.84], [1.21, 1.61, 21.11], [1.78, 4.17, 21.54], [3.17, 8.91, 21.75], [2.37, 5.94, 21.8], [4.43, 0.27, 23.28], [1.56, 5.59, 24.11], [2.92, 1.06, 24.19], [3.96, 4.82, 22.98], [2.39, 2.85, 24.86], [4.06, 7.38, 23.5], [0.64, 2.54, 24.5], [4.55, 5.72, 24.51], [4.75, 3.96, 27.01], [2.38, 5.43, 27.04], [2.4, 2.43, 26.82], [0.81, 8.45, 26.04], [2.42, 8.44, 39.16], [1.65, 0.95, 36.95], [0.86, 8.44, 35.83], [2.47, 8.44, 34.7], [1.71, 0.95, 32.54], [2.43, 8.45, 30.37], [0.83, 8.44, 29.29], [1.63, 0.97, 28.11], [2.42, 2.46, 39.16], [1.65, 3.95, 36.95], [0.86, 2.45, 35.83], [2.47, 2.45, 34.7], [1.71, 3.95, 32.54], [2.44, 2.45, 30.36], [0.83, 2.42, 29.25], [1.54, 4.0, 28.13], [0.03, 0.96, 39.16], [4.03, 2.45, 36.95], [3.25, 0.96, 35.83], [0.08, 0.96, 34.7], [4.09, 2.45, 32.54], [0.04, 0.97, 30.37], [3.22, 0.94, 29.23], [3.97, 2.53, 28.16], [2.42, 5.45, 39.16], [1.65, 6.94, 36.95], [0.86, 5.44, 35.83], [2.47, 5.44, 34.7], [1.71, 6.94, 32.54], [2.46, 5.44, 30.38], [0.84, 5.47, 29.31], [1.66, 6.85, 28.13], [0.03, 3.95, 39.16], [4.03, 5.44, 36.95], [3.25, 3.95, 35.83], [0.08, 3.95, 34.7], [4.09, 5.44, 32.54], [0.08, 3.93, 30.38], [3.22, 3.93, 29.3], [3.94, 5.35, 28.16], [0.03, 6.94, 39.16], [4.03, 8.43, 36.95], [3.25, 6.94, 35.83], [0.08, 6.94, 34.7], [4.09, 8.43, 32.54], [0.05, 6.93, 30.37], [3.23, 6.96, 29.25], [4.06, 8.44, 28.2]], "largest_force_eV_per_A": 0.079}, "notes_on_the_results": {"warnings": ["The joined cell has rearranged, moving an atom of O in TeO₂ by 2.3 Å, and another search could end elsewhere.", "The crystals have begun to react or mix, and the values include that. These atoms have lost at least half of their shortest bonds to their own crystal, and are bonded to the other: 2 O of TeO₂ (from Te to V) and 1 Te of TeO₂ (from O to V)."]}, "run_times": ["structure search with the learned potential PET-MAD and D3 (108 atoms): 440 s on 16 vCPUs (AMD EPYC).", "r²SCAN+rVV10 potentials and edges of a bulk crystal in our DFT code (12 atoms): 5 s on 16 vCPUs (AMD EPYC).", "HSE06 band edges of a bulk crystal in our DFT code (12 atoms): 10 s on 16 vCPUs (AMD EPYC).", "r²SCAN+rVV10 relaxation of a slab in our DFT code, 3 runs (48 to 108 atoms): 43 to 318 s each on 16 vCPUs (Intel Xeon).", "r²SCAN+rVV10 single point of a slab in our DFT code, 3 runs (48 to 108 atoms): 53 to 294 s each on 16 vCPUs (Intel Xeon)."]}